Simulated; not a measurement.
{"formula": "FrAsS3", "space_group": "Immm", "property": "band gap", "method": {"name": "HSE06, without phonons or spin–orbit coupling, but for the values that name the coupling", "program": "dft", "known_error": "In our tests on 150 semiconductors to which it gave 1 to 4 eV, HSE06 missed the measured gap by 0.3 eV on average, and was up to about 1 eV too narrow in ionic ones."}, "notes": ["HSE06's band edges were sought on its k-mesh, at points where the ground state's bands lie at or near their edges, and where its own levels pointed to a narrower gap. So a place that symmetry doesn't fix is usually taken from those bands, and is only rough.", "The change that spin–orbit coupling makes to the gap is from HSE06 made self-consistent with it.", "Coordinates of k are in the reciprocal axes of the conventional cell.", "The remaining notes are on the crystal's structure and ground state.", "Nearly all the compounds of Fr from which the hull is built are copies of like elements' compounds, so a missing competing phase is likelier than usual."], "values": {"band_gap_eV": 2.47, "gap_type": "direct", "valence_top_at": "near k = (0, 0, 0.13)", "conduction_bottom_at": "near k = (0, 0, 0.13)", "least_direct_gap_eV": 2.47, "band_gap_with_spin_orbit_eV": 2.46, "least_direct_gap_with_spin_orbit_eV": 2.46}, "structure": {"cell": {"a": 7.317, "b": 8.806, "c": 9.851}, "sites": [["Fr", "4g", 0, 0.2641, 0], ["As", "4i", 0, 0, 0.34], ["S", "4h", 0, 0.1878, 0.5], ["S", "8m", 0.247, 0, 0.2321]], "relaxed_in": "r²SCAN+rVV10", "starting_structure": "a guess, made by putting other elements into another crystal's structure, with its cell estimated from like compounds, by learned potentials and a fit to DFT's volumes"}, "ground_state": {"method": "r²SCAN+rVV10", "program": "dft", "energy_above_hull_meV_per_atom": 32, "band_gap_eV": 1.67, "band_gap_with_spin_orbit_eV": 1.66, "magnetic_order": "none"}, "run_times": {"this_property": ["HSE06 single point with band energies, 2 runs (10 atoms): 13 s (16 k-points, bands at 2 k-points) and 25 s (45 k-points, bands at 7 k-points) on 16 vCPUs (Intel Xeon).", "HSE06+SOC single point with band energies (10 atoms, 16 k-points, bands at 2 k-points): 4.8 min on 32 vCPUs (Intel Xeon).", "Together these used 2.7 vCPU-hours."]}}